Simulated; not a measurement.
{"series": "The ideal strength of C11b crystals in shear on (0 1 0) along [1 0 0]", "what_changes": "the crystal", "about": "These values are gathered from the members' own records, and the series may have further members that aren't given here. A pair of members is compared in the methods that have both. The methods disagree on it if two put it in opposite orders, each by more than any stated margin, and it's otherwise too close to tell if one is within that margin. Signs are counted likewise. A percentage is null where the mean size is within the margin. Agreement between methods doesn't show that they're right.", "quantities": [{"quantity": "the peak stress, in GPa", "methods_and_checks": ["The ideal strength is the first peak of the true stress against the engineering strain, along a path that keeps the cell's periodicity and the symmetry that the load leaves. It is an upper bound for a crystal with no defects, and real ones usually fail far below it. Each functional followed its own path in VASP 6.6.1 (a patched build). On the cases calculated so far, the main method missed its check against published measurements, most of them taken from abstracts or at second hand: a crystal's lowest limit in shear differed from the stress at an indenter's first pop-in by 38% (1.9 GPa) at the median of 22 crystals, and was the higher in 12, and the order was right in 83% of the pairs whose measurements differ by over 30%."], "members": [{"member": "C11b MoSi2", "note": "In r²SCAN the path becomes unstable at about 14.4% strain and 25.9 GPa, which is 74% of its highest stress, by a soft phonon at q = (0, 0, 1). Beyond that the crystal would leave this path. It may fail there, or turn into a less symmetric form that carries more, which wasn't followed.", "r2SCAN": 35.2, "PBEsol": 35.3, "RPBE": 31.7}, {"member": "C11b WSi2", "note": "In r²SCAN the path becomes unstable at about 14.4% strain and 27.6 GPa, which is 73% of its highest stress, by a soft phonon at q = (0, 0, 1). Beyond that the crystal would leave this path. It may fail there, or turn into a less symmetric form that carries more, which wasn't followed.", "r2SCAN": 37.9, "PBEsol": 37.1, "RPBE": 33.7}], "agreement": {"margin": 0.2, "all methods": {"on_each_member's_sign": {"agree": 2, "disagree": 0}, "on_each_pair's_order": {"agree": 1, "disagree": 0}}, "PBEsol against r2SCAN": {"on_each_member's_sign": {"agree": 2, "disagree": 0}, "on_each_pair's_order": {"agree": 1, "disagree": 0}, "mean_difference": -0.35, "mean_absolute_difference_as_percent_of_the_mean_size": 1.2, "mean_absolute_difference_in_changes_between_members_as_percent_of_their_mean_size": 33.3}, "RPBE against r2SCAN": {"on_each_member's_sign": {"agree": 2, "disagree": 0}, "on_each_pair's_order": {"agree": 1, "disagree": 0}, "mean_difference": -3.85, "mean_absolute_difference_as_percent_of_the_mean_size": 10.5, "mean_absolute_difference_in_changes_between_members_as_percent_of_their_mean_size": 25.9}}}, {"quantity": "the strain at the peak, in per cent", "methods_and_checks": ["The ideal strength is the first peak of the true stress against the engineering strain, along a path that keeps the cell's periodicity and the symmetry that the load leaves. It is an upper bound for a crystal with no defects, and real ones usually fail far below it. Each functional followed its own path in VASP 6.6.1 (a patched build). On the cases calculated so far, the main method missed its check against published measurements, most of them taken from abstracts or at second hand: a crystal's lowest limit in shear differed from the stress at an indenter's first pop-in by 38% (1.9 GPa) at the median of 22 crystals, and was the higher in 12, and the order was right in 83% of the pairs whose measurements differ by over 30%."], "members": [{"member": "C11b MoSi2", "note": "In r²SCAN the path becomes unstable at about 14.4% strain and 25.9 GPa, which is 74% of its highest stress, by a soft phonon at q = (0, 0, 1). Beyond that the crystal would leave this path. It may fail there, or turn into a less symmetric form that carries more, which wasn't followed.", "r2SCAN": 28.0, "PBEsol": 28.0, "RPBE": 28.0}, {"member": "C11b WSi2", "note": "In r²SCAN the path becomes unstable at about 14.4% strain and 27.6 GPa, which is 73% of its highest stress, by a soft phonon at q = (0, 0, 1). Beyond that the crystal would leave this path. It may fail there, or turn into a less symmetric form that carries more, which wasn't followed.", "r2SCAN": 28.0, "PBEsol": 28.0, "RPBE": 28.0}], "agreement": {"margin": 2.0, "all methods": {"on_each_member's_sign": {"agree": 2, "disagree": 0}, "on_each_pair's_order": {"agree": 0, "disagree": 0, "too_close_to_tell": 1}}, "PBEsol against r2SCAN": {"on_each_member's_sign": {"agree": 2, "disagree": 0}, "on_each_pair's_order": {"agree": 0, "disagree": 0, "too_close_to_tell": 1}, "mean_difference": 0.0, "mean_absolute_difference_as_percent_of_the_mean_size": 0.0, "mean_absolute_difference_in_changes_between_members_as_percent_of_their_mean_size": null}, "RPBE against r2SCAN": {"on_each_member's_sign": {"agree": 2, "disagree": 0}, "on_each_pair's_order": {"agree": 0, "disagree": 0, "too_close_to_tell": 1}, "mean_difference": 0.0, "mean_absolute_difference_as_percent_of_the_mean_size": 0.0, "mean_absolute_difference_in_changes_between_members_as_percent_of_their_mean_size": null}}}]}